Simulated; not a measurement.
{"formula": "Zr2Pt2Ge", "space_group": "P4/mbm", "property": "orbital make-up of the electronic states", "method": {"name": "r²SCAN, with Löwdin's projections of the states", "program": "our DFT code", "known_error": "In our tests on 61 crystals, our DFT code and VASP agreed within 0.05 eV on a centre and 1 point on a share nine times in ten, but another choice of orbitals often changes a share by 10 to 60% of itself, and typically moves a centre by 0.1 eV, or by 0.3 for an early metal's d and 0.7 for a metal's p."}, "notes": ["Our DFT code projects the states on free atoms' orbitals, made orthogonal by Löwdin's method, and our own script averages over energy, so counts and shares are approximate.", "A shell's centre is the mean energy of the middle 80% of its filled states, over all its element's atoms, and its marks are the means around their 10% and 90% points. Its count includes its share of the bonds, so a formally empty shell has one too.", "Energies are from the Fermi level, and states are counted down to −12 eV, or −17 for Zr 4d, Ge 4s and Ge 4p. A shell may have gaps between its marks, so its centre is a mean and needn't be a level. Weight in a distant band can pull a mark far out, and the centre too.", "Densities of states are of both spins, and are converged to about 5%, except beside narrow peaks and in dips. Those at the Fermi level are averaged over about 0.1 eV, so beside a steep edge they take in its tail.", "The rest of the states lies in shells that aren't named, such as most elements' outer s, or in no orbital, as between the atoms. Most metals' empty p shells aren't projected on, so their neighbours' counts and shares take in part of that weight.", "These states are calculated without spin–orbit coupling, which would split Pt 5d."], "values": {"filled_shells": {"Zr 4d": {"electrons_per_atom": 2.9, "centre_eV": -3.15, "lower_mark_eV": -6.1, "upper_mark_eV": -0.5}, "Pt 5d": {"electrons_per_atom": 8.9, "centre_eV": -4.23, "lower_mark_eV": -5.7, "upper_mark_eV": -2.4}, "Ge 4s": {"electrons_per_atom": 1.5, "centre_eV": -8.78, "lower_mark_eV": -10.2, "upper_mark_eV": -3.0}, "Ge 4p": {"electrons_per_atom": 2.9, "centre_eV": -3.37, "lower_mark_eV": -6.1, "upper_mark_eV": -0.8}}, "states_at_the_fermi_level_per_eV_per_atom": 0.4, "mean_states_per_eV_per_atom_in_ranges_from_the_fermi_level": {"−1.5 to 0 eV": 0.51, "−0.3 to 0 eV": 0.4, "0 to 0.3 eV": 0.43, "0 to 1.5 eV": 0.72}, "shares_at_the_fermi_level_percent": {"Zr 4d": 53, "Pt 5d": 14, "Ge 4p": 13, "Ge 4s": 2, "the rest": 18}, "states_at_the_fermi_level_per_eV_per_atom_of_its_element": {"Zr 4d": 0.53, "Pt 5d": 0.14, "Ge 4s": 0.046, "Ge 4p": 0.25}}, "structure": {"cell": {"a": 7.365, "c": 3.459}, "sites": [["Zr", "4g", 0.1714, 0.6714, 0], ["Pt", "4h", 0.3695, 0.8695, 0.5], ["Ge", "2b", 0, 0, 0.5]], "relaxed_in": "r²SCAN", "starting_structure": "a guess, made by putting other elements into a known structure and scaling its cell"}, "ground_state": {"method": "r²SCAN", "program": "our DFT code", "energy_above_hull_meV_per_atom": 245, "magnetic_order": "none"}, "notes_on_the_results": {"notes": ["Within 1.5 eV of the Fermi level the density of states, per eV and atom and averaged over about 0.1 eV, is highest (1.06) at +1.40 eV. Within 1.5 eV of the Fermi level it is lowest (0.39) at −0.10 eV."]}, "run_times": {"this_property": ["Our DFT code, r²SCAN single point with density of states (10 atoms, 250 k-points, 1,539-point k-mesh for the density of states): 21 s on 16 vCPUs (AMD EPYC)."]}}